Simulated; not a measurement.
{"material": "P6₃/mmc YSF(0001) on P6₃/mmc MoTe₂(0001)", "family": "junctions of semiconductors and insulators", "design": {"substrate": "MoTe2", "film": "YSF", "fit": 1}, "method": "One abrupt interface between two stoichiometric slabs in vacuum, at 0 K, with the film strained to the substrate. Indices are on the axes of each space group's standard setting. Each crystal was relaxed beforehand in r²SCAN+rVV10 in VASP. The learned potential PET-MAD ranked its faces and endings, and with D3 chose the arrangement, and but for magnetic metals and some other magnets set the film's thinning and inner displacements and each slab's far face, which DFT holds as they are. r²SCAN+rVV10 in our DFT code (PAW, 480 eV, dipole correction) relaxed up to 6 Å on each side of the interface, and the same atoms of each slab alone, for up to three pairs of endings. The values are those of the pair with the highest work of separation less the cost of its two cuts, which is the potential's less what the bare slabs gain in DFT. Band edges are those of the unstrained bulk crystals in HSE06, plus any spin–orbit shift from r²SCAN in VASP, lined up by the atoms' potentials in each slab's middle, and followed to the interface along any field there.", "check_against_measurements": {"summary": "The valence offsets were compared with published measurements on 103 pairs, whatever face was measured, and the conduction offsets on 40, many of them derived from measured gaps. They were 0.91 and 0.93 eV off (root mean square). Half of the valence offsets were within 0.38 eV, but 19 missed by over 1 eV, and the worst by 3.9 eV. Sorted afterwards, those with a face that is said to be made neutral by a partly filled plane, or with a warning of a field, did no better than predicting no change, and those with a gap of over 6 eV were about 1.2 eV off. The work and the dipole are unchecked. About a fifth of the library was added after this comparison: most of its magnets, ordered alloys and semimetals, every crystal of over 24 atoms, and those with Pr, Nd or a noble gas.", "properties": {"valence offset": {"bar": "missed, with a mean error in a change of 0.92 eV, against a bar of 0.35 and 1.76 for predicting no change", "least_change_taken_as_resolved": "0.95 eV"}, "conduction offset": {"bar": "missed, with a mean error in a change of 0.70 eV, against a bar of 0.35 and 1.42 for predicting no change", "least_change_taken_as_resolved": "0.95 eV"}}}, "warnings": ["Nothing tests how far the two crystals would react in time, or whether this interface could be grown. Other faces, endings or oxygen contents can give very different values."], "caution": "Some of these results are doubtful; see the notes after them.", "substrate": {"formula": "MoTe2", "space_group": "P6_3/mmc", "lattice_lengths_A": [3.546, 3.546, 14.239], "face": "(0001)", "cells_in_the_ending": 1, "outer_planes_before_relaxing": "Te, Mo at 1.8 Å", "on_the_relaxed_bare_face": "each element's outermost atom lies at a depth of 0.0 Å for Te and 1.8 Å for Mo", "hse06_gap_eV": 1.21, "r2scan_rvv10_gap_without_spin_orbit_coupling_eV": 0.9, "spin_orbit_coupling_included": true, "bare_ionisation_energy_eV": 5.14, "bare_electron_affinity_eV": 3.93}, "film": {"formula": "YSF", "space_group": "P6_3/mmc", "lattice_lengths_A": [4.027, 4.027, 16.708], "face": "(0001)", "cells_in_the_ending": 2, "outer_planes_before_relaxing": "YF₂, S₂ at 2.7 Å", "on_the_relaxed_bare_face": "each element's outermost atom lies at a depth of 0.0 Å for F, 1.2 Å for Y and 3.5 Å for S", "note": "The lattice lengths are the unstrained crystal's, and the bare levels the strained film's.", "hse06_gap_eV": 3.53, "r2scan_rvv10_gap_without_spin_orbit_coupling_eV": 2.94, "spin_orbit_coupling_included": true, "bare_ionisation_energy_eV": 7.26, "bare_electron_affinity_eV": 3.73}, "fit": "6 cells of YSF(0001) on 8 of MoTe₂(0001), with [10-10] along [11-20], in 87.1 Å² and 204 atoms; the film is strained by +1.7% and +1.7% in the plane and −0.9% along its normal", "values": {"valence_offset_eV": -1.41, "conduction_offset_eV": 0.92, "work_of_separation_J_per_m2": 0.26, "shortest_distance_across_A": 3.25, "interface_dipole_eV": 0.71, "alignment": "straddling (type I), with the lower conduction edge in MoTe₂ and the higher valence edge in MoTe₂"}, "standard_errors": {}, "definitions": {"valence_offset_eV": "The film's valence edge less the substrate's.", "conduction_offset_eV": "The film's conduction edge less the substrate's.", "work_of_separation_J_per_m2": "The energy to part the interface into two relaxed slabs, with the film still strained.", "shortest_distance_across_A": "The shortest distance between an atom of the substrate and one of the film.", "interface_dipole_eV": "How far joining raises the film's levels against the substrate's, from where a common vacuum level puts them."}, "search": ["the learned potential PET-MAD, with D3's dispersion, relaxed 32 placings, and has a work of separation of 0.26 J/m² for this one", "MoTe₂ ends, before relaxing and in one cell of its face, in Te, Mo at 1.8 Å", "YSF(0001) is made neutral by a partly filled outer plane, and ends, before relaxing and in 2 cells of its face, in YF₂, S₂ at 2.7 Å"], "other_endings": [], "bonding": "shortest distance across 3.25 Å (F–Te, the film's atom first); contacts within 1.17 times their covalent radii and 0.7 Å of both atoms' shortest: Y–Te 1.1 per nm² at 3.30 Å", "structure": {"cell_A": [[7.092, 0.0, 0.0], [0.0, 12.283, 0.0], [0.0, 0.0, 67.2]], "symbols": "Te Mo Te Te Mo Te Te Mo Te Te Mo Te Te Mo Te Te Mo Te Te Mo Te Te Mo Te Te Mo Te Te Mo Te Te Mo Te Te Mo Te Te Mo Te Te Mo Te Te Mo Te Te Mo Te Te Mo Te Te Mo Te Te Mo Te Te Mo Te Te Mo Te Te Mo Te Te Mo Te Te Mo Te Te Mo Te Te Mo Te Te Mo Te Te Mo Te Te Mo Te Te Mo Te Te Mo Te Te Mo Te F Y F S S Y Y S S Y F F Y F F S S Y Y S S Y F F Y F F S S Y Y S S Y F F F Y F S S Y Y S S Y F F Y F F S S Y Y S S Y F F Y F F S S Y Y S S Y F F F Y F S S Y Y S S Y F F Y F F S S Y Y S S Y F F Y F F S S Y Y S S Y F F", "substrate_atoms": 96, "positions_from_the_learned_potential_A": [[1.77, 1.02, 7.1], [7.08, 2.05, 8.89], [1.77, 1.02, 10.69], [0.0, 2.05, 14.16], [1.77, 1.02, 15.96], [0.0, 2.05, 17.76], [1.77, 1.02, 21.28], [0.0, 2.05, 23.08], [1.77, 1.02, 24.88], [0.01, 2.04, 28.36], [1.8, 1.02, 30.15], [0.01, 2.03, 31.92], [5.31, 1.02, 7.1], [3.54, 2.05, 8.89], [5.31, 1.02, 10.69], [3.55, 2.05, 14.16], [5.32, 1.02, 15.96], [3.55, 2.05, 17.76], [5.32, 1.02, 21.28], [3.55, 2.05, 23.08], [5.32, 1.02, 24.88], [3.56, 2.05, 28.36], [5.32, 1.01, 30.16], [3.56, 2.03, 31.96], [3.54, 4.09, 7.1], [1.77, 5.12, 8.89], [3.54, 4.09, 10.69], [1.77, 5.12, 14.16], [3.55, 4.09, 15.96], [1.77, 5.12, 17.76], [3.55, 4.09, 21.28], [1.77, 5.12, 23.08], [3.55, 4.09, 24.88], [1.78, 5.11, 28.37], [3.57, 4.08, 30.18], [1.75, 5.11, 31.91], [1.77, 7.17, 7.1], [7.08, 8.19, 8.89], [1.77, 7.16, 10.69], [0.0, 8.19, 14.16], [1.77, 7.17, 15.96], [0.0, 8.19, 17.76], [1.77, 7.17, 21.28], [0.0, 8.19, 23.08], [1.77, 7.17, 24.88], [0.01, 8.19, 28.37], [1.79, 7.18, 30.15], [0.02, 8.2, 31.93], [7.09, 4.09, 7.1], [5.31, 5.12, 8.89], [7.09, 4.09, 10.69], [5.32, 5.12, 14.16], [7.09, 4.09, 15.96], [5.32, 5.12, 17.76], [7.09, 4.09, 21.28], [5.32, 5.12, 23.08], [7.09, 4.09, 24.88], [5.32, 5.12, 28.36], [7.08, 4.08, 30.15], [5.33, 5.11, 31.97], [5.31, 7.17, 7.1], [3.54, 8.19, 8.89], [5.31, 7.16, 10.69], [3.55, 8.19, 14.16], [5.32, 7.17, 15.96], [3.55, 8.19, 17.76], [5.32, 7.17, 21.28], [3.55, 8.19, 23.08], [5.32, 7.17, 24.88], [3.56, 8.19, 28.36], [5.33, 7.16, 30.17], [3.56, 8.19, 31.96], [3.54, 10.24, 7.1], [1.77, 11.26, 8.89], [3.54, 10.24, 10.69], [1.77, 11.26, 14.16], [3.55, 10.24, 15.96], [1.77, 11.26, 17.76], [3.55, 10.24, 21.28], [1.77, 11.26, 23.08], [3.55, 10.24, 24.88], [1.79, 11.26, 28.36], [3.57, 10.23, 30.16], [1.8, 11.26, 31.94], [7.09, 10.24, 7.1], [5.31, 11.26, 8.89], [7.09, 10.24, 10.69], [5.32, 11.26, 14.16], [7.09, 10.24, 15.96], [5.32, 11.26, 17.76], [7.09, 10.24, 21.28], [5.32, 11.26, 23.08], [7.09, 10.24, 24.88], [5.33, 11.26, 28.36], [0.01, 10.25, 30.16], [5.33, 11.26, 31.96], [5.27, 11.24, 59.78], [4.66, 1.0, 59.16], [2.93, 5.14, 60.1], [6.84, 1.1, 57.15], [3.53, 3.16, 57.17], [4.6, 1.11, 55.54], [1.04, 3.15, 55.84], [5.78, 3.15, 54.28], [2.23, 5.2, 54.28], [5.78, 3.15, 51.55], [4.59, 1.11, 51.55], [6.96, 1.11, 51.54], [2.23, 5.2, 51.55], [1.05, 3.15, 51.55], [3.41, 3.15, 51.54], [5.78, 3.15, 48.81], [2.23, 5.2, 48.81], [4.59, 1.11, 47.4], [1.05, 3.15, 47.4], [6.96, 1.11, 46.0], [3.41, 3.15, 46.0], [6.96, 1.11, 43.26], [4.59, 1.11, 43.26], [5.78, 3.15, 43.26], [3.41, 3.15, 43.26], [1.05, 3.15, 43.26], [2.23, 5.2, 43.26], [6.87, 1.08, 40.55], [3.46, 3.18, 40.47], [4.54, 1.11, 39.04], [1.03, 3.11, 39.21], [5.86, 3.03, 37.61], [2.16, 5.19, 37.76], [1.49, 5.19, 35.22], [5.48, 1.15, 34.6], [0.86, 3.08, 35.12], [5.27, 3.05, 59.78], [4.66, 5.09, 59.16], [2.93, 9.24, 60.1], [6.84, 5.19, 57.15], [3.53, 7.25, 57.17], [4.6, 5.2, 55.54], [1.04, 7.24, 55.84], [5.78, 7.25, 54.28], [2.23, 9.29, 54.28], [5.78, 7.25, 51.55], [4.59, 5.2, 51.55], [6.96, 5.2, 51.54], [2.23, 9.29, 51.55], [1.05, 7.25, 51.55], [3.41, 7.25, 51.54], [5.78, 7.25, 48.81], [2.23, 9.29, 48.81], [4.59, 5.2, 47.4], [1.05, 7.25, 47.4], [6.96, 5.2, 46.0], [3.41, 7.25, 46.0], [6.96, 5.2, 43.26], [4.59, 5.2, 43.26], [5.78, 7.25, 43.26], [3.41, 7.25, 43.26], [1.05, 7.25, 43.26], [2.23, 9.29, 43.26], [6.89, 5.2, 40.51], [3.46, 7.21, 40.47], [4.65, 5.2, 38.95], [1.03, 7.28, 39.2], [5.86, 7.37, 37.61], [2.13, 9.3, 37.69], [7.08, 9.27, 35.83], [0.87, 7.3, 35.14], [3.39, 5.2, 34.65], [5.27, 7.15, 59.78], [4.66, 9.19, 59.16], [2.93, 1.05, 60.1], [6.84, 9.29, 57.15], [3.53, 11.34, 57.17], [4.6, 9.3, 55.54], [1.04, 11.34, 55.84], [5.78, 11.34, 54.28], [2.23, 1.11, 54.28], [5.78, 11.34, 51.55], [4.59, 9.29, 51.55], [6.96, 9.3, 51.54], [2.23, 1.11, 51.55], [1.05, 11.34, 51.55], [3.41, 11.34, 51.54], [5.78, 11.34, 48.81], [2.23, 1.1, 48.81], [4.59, 9.29, 47.4], [1.05, 11.34, 47.4], [6.96, 9.3, 46.0], [3.41, 11.34, 46.0], [6.96, 9.29, 43.26], [4.59, 9.29, 43.26], [5.78, 11.34, 43.26], [3.41, 11.34, 43.26], [1.05, 11.34, 43.26], [2.23, 1.11, 43.26], [6.87, 9.31, 40.54], [3.44, 11.34, 40.51], [4.54, 9.28, 39.05], [1.05, 11.34, 39.21], [5.86, 11.33, 37.6], [2.12, 1.09, 37.69], [7.07, 1.11, 35.84], [5.54, 9.22, 34.53], [0.58, 11.34, 35.19]], "relaxed_positions_A": [[1.77, 1.02, 7.1], [7.08, 2.05, 8.89], [1.77, 1.02, 10.69], [0.0, 2.05, 14.16], [1.77, 1.02, 15.96], [0.0, 2.05, 17.76], [1.77, 1.02, 21.28], [0.0, 2.05, 23.08], [1.77, 1.02, 24.88], [-0.01, 2.04, 28.39], [1.79, 1.03, 30.18], [0.0, 2.03, 31.96], [5.31, 1.02, 7.1], [3.54, 2.05, 8.89], [5.31, 1.02, 10.69], [3.55, 2.05, 14.16], [5.32, 1.02, 15.96], [3.55, 2.05, 17.76], [5.32, 1.02, 21.28], [3.55, 2.05, 23.08], [5.32, 1.02, 24.88], [3.55, 2.06, 28.39], [5.31, 1.02, 30.19], [3.55, 2.04, 32.0], [3.54, 4.09, 7.1], [1.77, 5.12, 8.89], [3.54, 4.09, 10.69], [1.77, 5.12, 14.16], [3.55, 4.09, 15.96], [1.77, 5.12, 17.76], [3.55, 4.09, 21.28], [1.77, 5.12, 23.08], [3.55, 4.09, 24.88], [1.77, 5.11, 28.41], [3.56, 4.09, 30.2], [1.74, 5.12, 31.92], [1.77, 7.17, 7.1], [7.08, 8.19, 8.89], [1.77, 7.16, 10.69], [0.0, 8.19, 14.16], [1.77, 7.17, 15.96], [0.0, 8.19, 17.76], [1.77, 7.17, 21.28], [0.0, 8.19, 23.08], [1.77, 7.17, 24.88], [-0.01, 8.2, 28.4], [1.78, 7.19, 30.18], [0.01, 8.21, 31.96], [7.09, 4.09, 7.1], [5.31, 5.12, 8.89], [7.09, 4.09, 10.69], [5.32, 5.12, 14.16], [7.09, 4.09, 15.96], [5.32, 5.12, 17.76], [7.09, 4.09, 21.28], [5.32, 5.12, 23.08], [7.09, 4.09, 24.88], [5.31, 5.12, 28.39], [7.06, 4.08, 30.17], [5.33, 5.12, 32.0], [5.31, 7.17, 7.1], [3.54, 8.19, 8.89], [5.31, 7.16, 10.69], [3.55, 8.19, 14.16], [5.32, 7.17, 15.96], [3.55, 8.19, 17.76], [5.32, 7.17, 21.28], [3.55, 8.19, 23.08], [5.32, 7.17, 24.88], [3.56, 8.19, 28.39], [5.31, 7.16, 30.2], [3.54, 8.19, 32.0], [3.54, 10.24, 7.1], [1.77, 11.26, 8.89], [3.54, 10.24, 10.69], [1.77, 11.26, 14.16], [3.55, 10.24, 15.96], [1.77, 11.26, 17.76], [3.55, 10.24, 21.28], [1.77, 11.26, 23.08], [3.55, 10.24, 24.88], [1.78, 11.26, 28.4], [3.56, 10.23, 30.19], [1.79, 11.26, 31.97], [7.09, 10.24, 7.1], [5.31, 11.26, 8.89], [7.09, 10.24, 10.69], [5.32, 11.26, 14.16], [7.09, 10.24, 15.96], [5.32, 11.26, 17.76], [7.09, 10.24, 21.28], [5.32, 11.26, 23.08], [7.09, 10.24, 24.88], [5.32, 11.27, 28.38], [-0.01, 10.26, 30.18], [5.32, 11.27, 32.0], [5.26, 11.24, 59.76], [4.65, 1.0, 59.14], [2.92, 5.14, 60.07], [6.83, 1.1, 57.13], [3.52, 3.15, 57.15], [4.59, 1.1, 55.52], [1.03, 3.15, 55.82], [5.77, 3.15, 54.26], [2.22, 5.2, 54.26], [5.77, 3.15, 51.52], [4.59, 1.1, 51.53], [6.95, 1.1, 51.52], [2.22, 5.2, 51.52], [1.04, 3.15, 51.53], [3.4, 3.15, 51.52], [5.77, 3.15, 48.79], [2.22, 5.19, 48.79], [4.58, 1.1, 47.38], [1.04, 3.15, 47.38], [6.95, 1.1, 45.97], [3.4, 3.15, 45.97], [6.95, 1.1, 43.24], [4.59, 1.1, 43.24], [5.77, 3.15, 43.24], [3.4, 3.15, 43.24], [1.04, 3.15, 43.24], [2.22, 5.2, 43.24], [6.87, 1.08, 40.54], [3.47, 3.18, 40.47], [4.54, 1.11, 39.03], [1.03, 3.11, 39.2], [5.87, 3.03, 37.61], [2.16, 5.2, 37.78], [1.53, 5.2, 35.21], [5.44, 1.14, 34.68], [0.87, 3.11, 35.13], [5.26, 3.05, 59.76], [4.65, 5.09, 59.14], [2.92, 9.24, 60.07], [6.83, 5.19, 57.13], [3.52, 7.25, 57.15], [4.59, 5.2, 55.52], [1.03, 7.24, 55.82], [5.77, 7.24, 54.26], [2.22, 9.29, 54.26], [5.77, 7.24, 51.52], [4.59, 5.2, 51.53], [6.95, 5.2, 51.52], [2.22, 9.29, 51.52], [1.04, 7.24, 51.53], [3.4, 7.24, 51.52], [5.77, 7.24, 48.79], [2.22, 9.29, 48.79], [4.58, 5.2, 47.38], [1.04, 7.24, 47.38], [6.95, 5.2, 45.97], [3.4, 7.24, 45.97], [6.95, 5.2, 43.24], [4.59, 5.2, 43.24], [5.77, 7.24, 43.24], [3.4, 7.24, 43.24], [1.04, 7.24, 43.24], [2.22, 9.29, 43.24], [6.89, 5.2, 40.51], [3.47, 7.21, 40.47], [4.65, 5.2, 38.94], [1.03, 7.28, 39.2], [5.87, 7.37, 37.61], [2.13, 9.3, 37.7], [7.09, 9.28, 35.81], [0.89, 7.3, 35.15], [3.44, 5.21, 34.71], [5.26, 7.14, 59.76], [4.65, 9.18, 59.14], [2.92, 1.05, 60.07], [6.83, 9.28, 57.13], [3.52, 11.34, 57.15], [4.59, 9.29, 55.52], [1.03, 11.34, 55.82], [5.77, 11.34, 54.26], [2.22, 1.1, 54.26], [5.77, 11.34, 51.52], [4.59, 9.29, 51.53], [6.95, 9.29, 51.52], [2.22, 1.1, 51.52], [1.04, 11.34, 51.53], [3.4, 11.34, 51.52], [5.77, 11.34, 48.79], [2.22, 1.1, 48.79], [4.58, 9.29, 47.38], [1.04, 11.34, 47.38], [6.95, 9.29, 45.97], [3.4, 11.34, 45.97], [6.95, 9.29, 43.24], [4.59, 9.29, 43.24], [5.77, 11.34, 43.24], [3.4, 11.34, 43.24], [1.04, 11.34, 43.24], [2.22, 1.1, 43.24], [6.88, 9.31, 40.54], [3.44, 11.34, 40.5], [4.55, 9.29, 39.04], [1.05, 11.34, 39.2], [5.86, 11.33, 37.6], [2.12, 1.09, 37.69], [7.08, 1.12, 35.8], [5.5, 9.22, 34.6], [0.58, 11.34, 35.18]], "largest_force_eV_per_A": 0.052}, "notes_on_the_results": {"warnings": ["In the slab of YSF, the elements' potentials have shifted from the bulk's by amounts that differ by 0.28 eV, and their mean places its edges.", "YSF's bare levels, and so the dipole, are those of its partly filled plane, and may be far from a real surface's. So may the line-up, where the crystals hardly bond.", "The joined cell has rearranged, moving an atom of F in YSF by 3.4 Å, and another search could end elsewhere.", "Alone, the slab of YSF has rearranged, moving an atom of F by 2.9 Å, much as in the joined cell. Its bare levels are that slab's, and the work is measured against it."]}, "run_times": ["structure search with the learned potential PET-MAD and D3 (204 atoms): 429 s on 16 vCPUs (Intel Xeon).", "r²SCAN+rVV10 potentials and edges of a bulk crystal in our DFT code, 2 runs (6 to 12 atoms): 4 to 7 s each on 16 vCPUs (AMD EPYC).", "HSE06 band edges of a bulk crystal in our DFT code, 2 runs (6 to 12 atoms): 9 to 31 s each on 16 vCPUs (AMD EPYC, Intel Xeon).", "r²SCAN+rVV10 relaxation of a slab in our DFT code, 3 runs (96 to 204 atoms): 56 to 796 s each on 16 vCPUs (AMD EPYC).", "r²SCAN+rVV10 single point of a slab in our DFT code, 3 runs (96 to 204 atoms): 106 to 477 s each on 16 vCPUs (AMD EPYC, Intel Xeon)."]}